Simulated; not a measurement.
{"formula": "Ru6ZnSi5", "space_group": "Immm", "property": "plasma frequency and Fermi velocity", "method": {"name": "r²SCAN", "program": "The DFT code and BoltzTraP2 26.3.1", "known_error": "In our tests on 28 metals, its plasma frequencies missed the measured ones by 13% in the median and were mostly too high, most of all in the magnets Fe and FeSn, at 1.7 and 2.6 times the measured."}, "notes": ["BoltzTraP2 interpolated the bands from 4232 irreducible k-points. The sums over the Fermi surface are at 300 K, without spin–orbit coupling. The plasma frequency is Drude's, unscreened. All electrons are taken to have one mean free path λ, which isn't calculated. Correlations that make electrons heavier are left out."], "values": {"plasma_frequency_eV": 5.86, "rms_fermi_velocity_1e5_m_per_s": 8.85, "resistivity_times_mean_free_path_1e-16_ohm_m2": 13.2, "lowest_plasma_frequency_eV": 5.41, "highest_plasma_frequency_eV": 6.15, "resistivity_times_mean_free_path_along_best_axis_1e-16_ohm_m2": 12.1, "resistivity_times_mean_free_path_along_worst_axis_1e-16_ohm_m2": 15.3}, "structure": {"cell": {"a": 4.122, "b": 5.851, "c": 12.377}, "sites": [["Ru", "4g", 0, 0.2594, 0], ["Ru", "8l", 0, 0.2446, 0.3294], ["Zn", "2b", 0, 0.5, 0.5], ["Si", "2c", 0.5, 0.5, 0], ["Si", "4i", 0, 0, 0.1636], ["Si", "4j", 0.5, 0, 0.3326]], "relaxed_in": "r²SCAN", "starting_structure": "a guess, made by putting other elements into another crystal's structure, and relaxing or resizing it with learned potentials"}, "ground_state": {"method": "r²SCAN", "program": "dft", "energy_above_hull_meV_per_atom": 0, "magnetic_order": "none"}, "notes_on_the_results": {"notes": ["The plasma frequency is 6.15 eV along a, 5.99 along b and 5.41 along c, with a root mean square of 5.86. On their own k-mesh, these sums have 0.21 states per eV and atom at the Fermi level.", "The resistivity times λ is 12.1 × 10⁻¹⁶ Ω m² along a, 12.7 along b and 15.3 along c, with a harmonic mean of 13.2."]}, "run_times": {"this_property": ["r²SCAN single point with band energies, 12 runs (12 atoms, 320 k-points): from 8 s (bands at 93 k-points) to 26 s (bands at 1,410 k-points) on 16 vCPUs (AMD EPYC), summing to 3.9 min.", "BoltzTraP2, band interpolation and Boltzmann transport, 4 runs (12 atoms, 7 bands): from 12 s (249 irreducible k-points) to 21 s (1,634 irreducible k-points) on 4 vCPUs (Intel Xeon), summing to 62 s.", "BoltzTraP2, band interpolation and Boltzmann transport (12 atoms, 7 bands, 4,232 irreducible k-points): 61 s on 32 vCPUs (Intel Xeon).", "Together these used 99 vCPU-minutes."]}}